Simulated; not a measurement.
{"material": "I-4 Ti₃Ge(110) on F-43m SiC(110)", "family": "metals on semiconductors and insulators", "design": {"substrate": "SiC", "film": "Ti3Ge", "fit": 1}, "method": "One abrupt interface between two stoichiometric slabs in vacuum, at 0 K, with the film strained to the substrate. Each crystal was relaxed beforehand in r²SCAN+rVV10 in VASP. The learned potential PET-MAD ranked its faces and endings, and with D3 chose the arrangement, and but for a ferromagnet set the film's thinning and inner displacements and each slab's far face, which DFT holds as they are. r²SCAN+rVV10 in our DFT code (PAW, 480 eV, dipole correction) relaxed up to 6 Å on each side of the interface, and the same atoms of each slab alone, for up to three pairs of endings. The values are those of the pair with the highest work of separation less what its two cuts cost in the potential. Band edges are those of the unstrained bulk crystals in HSE06, plus any spin–orbit shift from r²SCAN in VASP, lined up by the atoms' potentials in each slab's middle, and followed to the interface along any field there.", "check_against_measurements": {"summary": "The barriers were compared with published measurements on 249 pairs, whatever face was measured and with a pair's two barriers related by its measured gap, and were 0.45 eV off for electrons and 0.53 for holes (root mean square), with the largest misses on wide gaps. Their differences between two substrates under one metal beat predicting none, though for electrons only narrowly without the gaps of over 5 eV, but those between two metals on one substrate didn't: they were 0.44 eV off against 0.38, though 70% of those measured at 0.2 eV or more had the right sign. The works were compared with those of 62 pairs, mostly from liquid drops on ceramics or glass and then raised by 28% (the median by which the solid metals' calculated surface energies exceed their liquids' measured surface tensions), and were 0.76 J/m² too high on average, most of all on nitrides, SiC and diamond, and their differences were worse than predicting none (1.04 against 0.54 J/m²). The dipole is unchecked. Where two metals' barriers were calculated to differ by 0.65 eV or more, the measured difference was typically a third of that, so a ranking of metals is the calculation's, and may not hold in real contacts. The 25 electron barriers that were calculated at 0.6 eV or less, with 1.5 eV or more for holes, were 0.5 eV too low on average. About a fifth of the library was added after this comparison: most of its magnets, ordered alloys and semimetals, every crystal of over 24 atoms, and those with Pr, Nd or a noble gas. Eleven electron barriers with those metals, seven of them Cr's, were then 0.77 eV off, or 0.43 without Cr on BN, which was 2.2 eV too low. Three more were stopped unfinished.", "properties": {"electron barrier": {"bar": "missed, with an error in a change of substrate of 0.63 eV, against a bar of 0.40 and 1.31 for predicting no change", "least_change_taken_as_resolved": "0.65 eV"}, "hole barrier": {"bar": "missed, with an error in a change of substrate of 0.80 eV, against a bar of 0.40 and 1.71 for predicting no change", "least_change_taken_as_resolved": "0.8 eV"}}, "failed": {"a barrier's change between two metals on one substrate": "an error of 0.44 eV, against a bar of 0.40 and 0.38 for predicting no change", "work of separation": "an error in a change of 1.04 J/m², against a bar of 0.45 and 0.54 for predicting no change"}}, "known_limit": "Against measurements of liquid metals on crystals with a gap, this method's works of separation did worse than predicting no change. They are those of ideal, clean faces, and can be many times the measured ones, above all on diamond, SiC and nitrides. Our DFT code often warns that a k-mesh, which is shifted off Γ, lacks the crystal's symmetry. For 107 bulk crystals with that warning, the HSE06 gaps were within 0.1 eV of VASP's. Its effect on the slabs is untested.", "warnings": ["Nothing tests whether the two crystals would react, or whether this interface could be grown. Other faces, endings or oxygen contents can give very different values."], "caution": "Some of these results are doubtful; see the notes after them.", "substrate": {"formula": "SiC", "space_group": "F-43m", "lattice_lengths_A": [4.35, 4.35, 4.35], "face": "(110)", "cells_in_the_ending": 1, "outer_planes_before_relaxing": "SiC, SiC at 1.5 Å", "hse06_gap_eV": 2.22, "spin_orbit_coupling_included": false, "bare_ionisation_energy_eV": 6.72, "bare_electron_affinity_eV": 4.5}, "film": {"formula": "Ti3Ge", "space_group": "I-4", "lattice_lengths_A": [10.184, 10.184, 5.129], "face": "(110)", "cells_in_the_ending": 1, "outer_planes_before_relaxing": "Ti₂, TiGe at 0.5 Å, Ge at 1.1 Å, Ti at 1.5 Å", "bare_work_function_eV": 3.82}, "fit": "2 cells of Ti₃Ge(110) on 6 of SiC(110), with [001] along [1-1-2], in 80.3 Å² and 208 atoms; the film is strained by +4.6% and +3.9% in the plane and −2.2% along its normal", "values": {"electron_barrier_eV": 0.51, "hole_barrier_eV": 1.72, "work_of_separation_J_per_m2": 3.49, "shortest_distance_across_A": 2.05, "interface_dipole_eV": -1.18}, "standard_errors": {}, "definitions": {"electron_barrier_eV": "The substrate's conduction edge less the Fermi level.", "hole_barrier_eV": "The Fermi level less the substrate's valence edge.", "work_of_separation_J_per_m2": "The energy to part the interface into two relaxed slabs, with the film still strained.", "shortest_distance_across_A": "The shortest distance between an atom of the substrate and one of the film.", "interface_dipole_eV": "How far joining raises the film's levels against the substrate's, from where a common vacuum level puts them."}, "search": ["the learned potential PET-MAD, with D3's dispersion, relaxed 32 placings, and has a work of separation of 3.65 J/m² for this one", "SiC ends, before relaxing and in one cell of its face, in SiC, SiC at 1.5 Å", "Ti₃Ge ends, before relaxing and in one cell of its face, in Ti₂, TiGe at 0.5 Å, Ge at 1.1 Å, Ti at 1.5 Å"], "other_endings": [], "bonding": "shortest distance across 2.05 Å (Ti–C, the film's atom first); contacts within 1.17 times their covalent radii and 0.7 Å of both atoms' shortest: Ti–C 14.9 per nm² at 2.05–2.65 Å, Ti–Si 18.7 per nm² at 2.48–2.93 Å, Ge–Si 1.2 per nm² at 2.65 Å", "structure": {"cell_A": [[3.076, 4.35, 0.0], [-12.305, 8.701, 0.0], [0.0, 0.0, 44.8]], "symbols": "Si C Si C Si C Si C Si C Si C Si C Si C Si C Si C Si C Si C Si C Si C Si C Si C Si C Si C Si C Si C Si C Si C Si C Si C Si C Si C Si C Si C Si C Si C Si C Si C Si C Si C Si C Si C Si C Si C Si C Si C Si C Si C Si C Si C Si C Si C Si C Si C Si C Si C Si C Si C Si C Si C Si C Si C Si C Si C Si C Si C Si C Si C Si C Si C Si C Si C Si C Si C Si C Si C Si C Si C Ti Ti Ge Ti Ge Ti Ti Ti Ti Ti Ti Ge Ti Ge Ti Ti Ti Ti Ge Ti Ge Ti Ti Ti Ti Ti Ti Ge Ti Ge Ti Ti Ti Ti Ge Ti Ge Ti Ti Ti Ti Ti Ti Ge Ti Ge Ti Ti Ti Ti Ge Ti Ge Ti Ti Ti Ti Ti Ti Ge Ti Ge Ti Ti", "substrate_atoms": 144, "positions_from_the_learned_potential_A": [[-7.69, 10.65, 7.38], [-9.23, 9.83, 7.14], [-9.23, 8.7, 8.61], [-10.77, 7.64, 8.65], [-7.69, 10.87, 10.22], [-9.23, 9.79, 10.19], [-9.23, 8.7, 11.73], [-10.77, 7.62, 11.73], [-7.69, 10.88, 13.27], [-9.23, 9.79, 13.27], [-9.23, 8.7, 14.81], [-10.77, 7.61, 14.81], [-7.69, 10.88, 16.35], [-9.23, 9.79, 16.35], [-9.23, 8.7, 17.88], [-10.77, 7.61, 17.88], [-7.69, 10.88, 19.42], [-9.23, 9.79, 19.41], [-9.24, 8.71, 20.95], [-7.69, 11.96, 20.96], [-7.69, 10.86, 22.51], [-9.25, 9.8, 22.49], [-9.19, 8.61, 23.95], [-7.7, 11.88, 24.04], [-4.62, 6.3, 7.38], [-6.15, 5.48, 7.14], [-6.15, 4.35, 8.61], [-4.62, 7.64, 8.65], [-4.62, 6.52, 10.22], [-6.15, 5.43, 10.19], [-6.15, 4.35, 11.73], [-4.62, 7.62, 11.73], [-4.61, 6.53, 13.27], [-6.15, 5.44, 13.27], [-6.15, 4.35, 14.81], [-4.61, 7.61, 14.81], [-4.61, 6.53, 16.35], [-6.15, 5.44, 16.35], [-6.15, 4.35, 17.88], [-4.61, 7.61, 17.88], [-4.61, 6.53, 19.43], [-6.15, 5.45, 19.43], [-6.14, 4.36, 20.96], [-4.6, 7.63, 20.99], [-4.59, 6.55, 22.53], [-6.13, 5.47, 22.52], [-6.1, 4.32, 24.03], [-4.55, 7.58, 24.13], [-7.69, 6.3, 7.38], [-6.15, 9.83, 7.14], [-6.15, 8.7, 8.61], [-7.69, 7.64, 8.65], [-7.69, 6.52, 10.22], [-6.15, 9.79, 10.19], [-6.15, 8.7, 11.73], [-7.69, 7.62, 11.73], [-7.69, 6.53, 13.27], [-6.15, 9.79, 13.27], [-6.15, 8.7, 14.81], [-7.69, 7.61, 14.81], [-7.69, 6.53, 16.35], [-6.15, 9.79, 16.35], [-6.15, 8.7, 17.88], [-7.69, 7.61, 17.88], [-7.68, 6.54, 19.42], [-6.14, 9.8, 19.41], [-6.13, 8.74, 20.94], [-7.66, 7.66, 20.95], [-7.64, 6.61, 22.5], [-6.08, 9.87, 22.45], [-6.01, 8.83, 23.98], [-7.54, 7.72, 24.0], [-1.54, 6.3, 7.38], [-3.08, 5.48, 7.14], [-3.08, 4.35, 8.61], [-4.62, 3.29, 8.65], [-1.54, 6.52, 10.22], [-3.08, 5.43, 10.19], [-3.08, 4.35, 11.73], [-4.62, 3.27, 11.73], [-1.54, 6.53, 13.27], [-3.08, 5.44, 13.27], [-3.08, 4.35, 14.81], [-1.54, 7.61, 14.81], [-1.54, 6.53, 16.35], [-3.08, 5.44, 16.35], [-3.08, 4.35, 17.88], [-1.54, 7.61, 17.88], [-1.54, 6.52, 19.41], [-3.08, 5.44, 19.41], [-3.08, 4.33, 20.92], [-1.55, 7.61, 20.94], [-1.54, 6.51, 22.45], [-3.09, 5.44, 22.44], [-3.11, 4.27, 23.89], [-1.54, 7.49, 24.01], [-10.77, 10.65, 7.38], [-0.0, 1.13, 7.14], [-0.0, 0.0, 8.61], [1.54, 3.29, 8.65], [-10.77, 10.87, 10.22], [-0.0, 1.08, 10.19], [-0.0, 0.0, 11.73], [1.54, 3.27, 11.73], [-10.77, 10.88, 13.27], [0.0, 1.09, 13.27], [-12.3, 8.7, 14.81], [1.54, 3.26, 14.81], [-10.77, 10.88, 16.35], [0.0, 1.09, 16.35], [-9.23, 13.05, 17.88], [1.54, 3.26, 17.88], [-10.77, 10.87, 19.42], [-0.0, 1.08, 19.42], [-9.24, 13.03, 20.94], [1.53, 3.24, 20.97], [1.5, 2.18, 22.55], [-0.02, 1.07, 22.48], [-9.27, 12.98, 23.97], [1.41, 3.29, 24.06], [-1.54, 1.95, 7.38], [-0.0, 5.48, 7.14], [-0.0, 4.35, 8.61], [-1.54, 3.29, 8.65], [-1.54, 2.17, 10.22], [-0.0, 5.43, 10.19], [-0.0, 4.35, 11.73], [-1.54, 3.27, 11.73], [-1.54, 2.18, 13.27], [0.0, 5.44, 13.27], [0.0, 4.35, 14.81], [-1.54, 3.26, 14.81], [-1.54, 2.18, 16.35], [0.0, 5.44, 16.35], [0.0, 4.35, 17.88], [-1.54, 3.26, 17.88], [-1.54, 2.16, 19.41], [-0.01, 5.43, 19.41], [-0.01, 4.32, 20.93], [-1.55, 3.24, 20.95], [-1.56, 2.14, 22.5], [-0.04, 5.43, 22.43], [-0.12, 4.37, 23.97], [-1.58, 3.18, 24.03], [0.02, 2.41, 37.61], [-1.33, 5.11, 37.66], [-2.54, 2.67, 37.55], [-9.29, 10.79, 37.31], [-11.09, 8.85, 37.06], [1.39, 4.51, 36.48], [-1.07, 6.56, 35.39], [-1.08, 3.71, 35.27], [1.22, 2.02, 35.0], [-8.41, 11.74, 34.92], [1.18, 4.78, 33.74], [-2.8, 3.1, 33.36], [-1.62, 5.49, 32.85], [-11.69, 9.05, 32.83], [-9.65, 10.91, 32.47], [-0.28, 2.8, 32.36], [1.67, 4.69, 30.88], [-2.95, 2.89, 30.77], [-0.92, 4.72, 30.41], [-10.73, 8.64, 30.39], [-9.49, 11.05, 29.86], [0.28, 2.83, 28.95], [-2.74, 4.34, 28.29], [0.7, 5.8, 28.42], [0.04, 0.13, 28.22], [-9.2, 8.78, 28.36], [-0.14, 2.17, 25.7], [-0.94, 4.7, 26.58], [-3.02, 2.64, 25.74], [-9.83, 10.81, 26.91], [-10.74, 8.27, 25.96], [1.51, 4.3, 25.99], [-4.59, 8.93, 37.61], [-9.02, 7.28, 37.66], [-7.15, 9.2, 37.55], [-4.68, 4.26, 37.31], [-3.4, 6.67, 37.06], [-6.3, 6.68, 36.48], [-8.76, 8.73, 35.39], [-5.69, 10.24, 35.27], [-3.39, 8.54, 35.0], [-3.8, 5.21, 34.92], [-6.51, 6.95, 33.74], [-7.42, 9.62, 33.36], [-9.31, 7.67, 32.85], [-4.0, 6.88, 32.83], [-5.03, 4.39, 32.47], [-4.89, 9.33, 32.36], [-6.02, 6.86, 30.88], [-7.56, 9.41, 30.77], [-8.61, 6.89, 30.41], [-3.04, 6.46, 30.39], [-4.9, 4.53, 29.91], [-4.51, 8.95, 29.41], [-7.28, 10.7, 28.32], [-6.85, 7.73, 28.24], [-4.72, 6.44, 28.14], [-1.95, 7.0, 27.97], [-4.56, 8.73, 26.29], [-8.6, 6.78, 26.56], [-7.69, 9.31, 25.87], [-4.88, 4.6, 26.37], [-2.99, 6.37, 25.49], [-6.21, 6.65, 25.34]], "relaxed_positions_A": [[-7.69, 10.65, 7.38], [-9.23, 9.83, 7.14], [-9.23, 8.7, 8.61], [-10.77, 7.64, 8.65], [-7.69, 10.87, 10.22], [-9.23, 9.79, 10.19], [-9.23, 8.7, 11.73], [-10.77, 7.62, 11.73], [-7.69, 10.88, 13.27], [-9.23, 9.79, 13.27], [-9.23, 8.7, 14.81], [-10.77, 7.61, 14.81], [-7.69, 10.88, 16.35], [-9.23, 9.79, 16.35], [-9.23, 8.7, 17.88], [-10.77, 7.61, 17.88], [-7.69, 10.88, 19.43], [-9.23, 9.79, 19.42], [-9.24, 8.72, 20.96], [-7.69, 11.96, 20.97], [-7.69, 10.88, 22.52], [-9.25, 9.81, 22.5], [-9.23, 8.65, 23.97], [-7.7, 11.91, 24.05], [-4.62, 6.3, 7.38], [-6.15, 5.48, 7.14], [-6.15, 4.35, 8.61], [-4.62, 7.64, 8.65], [-4.62, 6.52, 10.22], [-6.15, 5.43, 10.19], [-6.15, 4.35, 11.73], [-4.62, 7.62, 11.73], [-4.61, 6.53, 13.27], [-6.15, 5.44, 13.27], [-6.15, 4.35, 14.81], [-4.61, 7.61, 14.81], [-4.61, 6.53, 16.35], [-6.15, 5.44, 16.35], [-6.15, 4.35, 17.88], [-4.61, 7.61, 17.88], [-4.61, 6.53, 19.44], [-6.15, 5.45, 19.44], [-6.15, 4.36, 20.97], [-4.61, 7.63, 21.0], [-4.59, 6.53, 22.54], [-6.14, 5.48, 22.54], [-6.1, 4.31, 24.04], [-4.55, 7.56, 24.15], [-7.69, 6.3, 7.38], [-6.15, 9.83, 7.14], [-6.15, 8.7, 8.61], [-7.69, 7.64, 8.65], [-7.69, 6.52, 10.22], [-6.15, 9.79, 10.19], [-6.15, 8.7, 11.73], [-7.69, 7.62, 11.73], [-7.69, 6.53, 13.27], [-6.15, 9.79, 13.27], [-6.15, 8.7, 14.81], [-7.69, 7.61, 14.81], [-7.69, 6.53, 16.35], [-6.15, 9.79, 16.35], [-6.15, 8.7, 17.88], [-7.69, 7.61, 17.88], [-7.68, 6.55, 19.43], [-6.14, 9.8, 19.42], [-6.13, 8.74, 20.97], [-7.67, 7.66, 20.97], [-7.65, 6.63, 22.54], [-6.08, 9.88, 22.48], [-5.98, 8.84, 24.02], [-7.55, 7.77, 24.04], [-1.54, 6.3, 7.38], [-3.08, 5.48, 7.14], [-3.08, 4.35, 8.61], [-4.62, 3.29, 8.65], [-1.54, 6.52, 10.22], [-3.08, 5.43, 10.19], [-3.08, 4.35, 11.73], [-4.62, 3.27, 11.73], [-1.54, 6.53, 13.27], [-3.08, 5.44, 13.27], [-3.08, 4.35, 14.81], [-1.54, 7.61, 14.81], [-1.54, 6.53, 16.35], [-3.08, 5.44, 16.35], [-3.08, 4.35, 17.88], [-1.54, 7.61, 17.88], [-1.55, 6.52, 19.41], [-3.08, 5.44, 19.42], [-3.09, 4.32, 20.93], [-1.56, 7.61, 20.94], [-1.55, 6.49, 22.46], [-3.09, 5.42, 22.45], [-3.11, 4.29, 23.94], [-1.54, 7.48, 24.01], [-10.77, 10.65, 7.38], [-0.0, 1.13, 7.14], [-0.0, 0.0, 8.61], [1.54, 3.29, 8.65], [-10.77, 10.87, 10.22], [-0.0, 1.08, 10.19], [-0.0, 0.0, 11.73], [1.54, 3.27, 11.73], [-10.77, 10.88, 13.27], [0.0, 1.09, 13.27], [-12.3, 8.7, 14.81], [1.54, 3.26, 14.81], [-10.77, 10.88, 16.35], [0.0, 1.09, 16.35], [-9.23, 13.05, 17.88], [1.54, 3.26, 17.88], [-10.77, 10.87, 19.43], [-0.0, 1.08, 19.42], [-9.23, 13.04, 20.95], [1.53, 3.25, 20.98], [1.5, 2.19, 22.56], [-0.02, 1.08, 22.47], [-9.27, 13.02, 23.99], [1.41, 3.29, 24.09], [-1.54, 1.95, 7.38], [-0.0, 5.48, 7.14], [-0.0, 4.35, 8.61], [-1.54, 3.29, 8.65], [-1.54, 2.17, 10.22], [-0.0, 5.43, 10.19], [-0.0, 4.35, 11.73], [-1.54, 3.27, 11.73], [-1.54, 2.18, 13.27], [0.0, 5.44, 13.27], [0.0, 4.35, 14.81], [-1.54, 3.26, 14.81], [-1.54, 2.18, 16.35], [0.0, 5.44, 16.35], [0.0, 4.35, 17.88], [-1.54, 3.26, 17.88], [-1.54, 2.16, 19.42], [-0.01, 5.43, 19.42], [-0.01, 4.32, 20.94], [-1.55, 3.24, 20.96], [-1.56, 2.14, 22.51], [-0.03, 5.42, 22.45], [-0.13, 4.36, 24.0], [-1.58, 3.17, 24.06], [0.08, 2.34, 37.62], [-1.27, 5.04, 37.68], [-2.48, 2.6, 37.56], [-9.23, 10.71, 37.32], [-11.03, 8.78, 37.08], [1.45, 4.44, 36.5], [-1.01, 6.49, 35.4], [-1.02, 3.64, 35.29], [1.28, 1.95, 35.02], [-8.35, 11.67, 34.93], [1.24, 4.71, 33.76], [-2.74, 3.03, 33.37], [-1.56, 5.42, 32.86], [-11.63, 8.98, 32.84], [-9.59, 10.84, 32.48], [-0.22, 2.73, 32.37], [1.73, 4.62, 30.9], [-2.89, 2.82, 30.79], [-0.86, 4.65, 30.42], [-10.67, 8.57, 30.4], [-9.42, 10.97, 29.91], [0.34, 2.68, 29.06], [-2.7, 4.23, 28.29], [0.76, 5.73, 28.41], [0.02, 0.01, 28.26], [-9.17, 8.68, 28.33], [-0.14, 2.15, 25.92], [-0.94, 4.68, 26.6], [-3.01, 2.55, 25.72], [-9.83, 10.72, 26.88], [-10.74, 8.22, 25.99], [1.52, 4.29, 26.0], [-4.53, 8.86, 37.62], [-8.96, 7.21, 37.68], [-7.09, 9.12, 37.56], [-4.62, 4.19, 37.32], [-3.34, 6.6, 37.08], [-6.24, 6.61, 36.5], [-8.7, 8.66, 35.4], [-5.63, 10.17, 35.29], [-3.33, 8.47, 35.02], [-3.74, 5.14, 34.93], [-6.45, 6.88, 33.76], [-7.36, 9.55, 33.37], [-9.25, 7.6, 32.86], [-3.94, 6.81, 32.84], [-4.97, 4.32, 32.48], [-4.83, 9.25, 32.37], [-5.96, 6.79, 30.9], [-7.5, 9.34, 30.79], [-8.55, 6.82, 30.42], [-2.98, 6.39, 30.4], [-4.82, 4.47, 29.93], [-4.44, 8.89, 29.43], [-7.31, 10.66, 28.31], [-6.78, 7.8, 28.29], [-4.64, 6.39, 28.14], [-1.92, 6.98, 27.94], [-4.51, 8.65, 26.28], [-8.53, 6.67, 26.66], [-7.69, 9.16, 25.89], [-4.83, 4.59, 26.34], [-3.01, 6.38, 25.49], [-6.21, 6.61, 25.35]], "largest_force_eV_per_A": 0.047}, "notes_on_the_results": {"warnings": ["Alone, the slab of SiC has states deep in its gap, as a face that isn't fully reconstructed does. Its bare levels, the dipole and the work may therefore be far from a real surface's."]}, "run_times": ["structure search with the learned potential PET-MAD and D3 (208 atoms): 555 s on 16 vCPUs (AMD EPYC).", "r²SCAN+rVV10 potentials and edges of a bulk crystal in our DFT code (2 atoms): 6 s on 16 vCPUs (Intel Xeon).", "HSE06 band edges of a bulk crystal in our DFT code (2 atoms): 8 s on 16 vCPUs (Intel Xeon).", "r²SCAN+rVV10 relaxation of a slab in our DFT code, 3 runs (64 to 208 atoms): 92 to 879 s each on 16 vCPUs (AMD EPYC).", "r²SCAN+rVV10 single point of a slab in our DFT code, 3 runs (64 to 208 atoms): 53 to 309 s each on 16 vCPUs (AMD EPYC)."]}